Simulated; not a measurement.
{"series": "The wires of W (bcc) along [111]", "what_changes": "the diameter, and with it the cross-section's shape and any surplus element", "about": "These values are gathered from the members' own records, and the series may have further members that aren't given here. A pair of members is compared in the methods that have both. The methods disagree on it if two put it in opposite orders, each by more than any stated margin, and it's otherwise too close to tell if one is within that margin. Signs are counted likewise. A percentage is null where the mean size is within the margin. Agreement between methods doesn't show that they're right.", "quantities": [{"quantity": "the ballistic conductance per area along [111], in 1/(fΩ m²)", "methods_and_checks": [{"for": ["0.47 nm, of W3", "0.61 nm, of W5", "0.86 nm, of W10", "0.94 nm, of W12", "1.19 nm, of W19"], "about": "Plane-wave DFT in VASP, for perfect, free-standing cuts through the crystal, relaxed in r²SCAN in their shortest repeat, and scaled to each other method's lattice. PBEsol+SOC has spin–orbit coupling. Sizes are nominal. The ballistic conductance counts the open channels at 300 K, and isn't a resistivity. It hasn't been checked against measurements."}, {"for": ["1.65 nm, of W37"], "about": "Plane-wave DFT in VASP, for perfect, free-standing cuts through the crystal, relaxed in r²SCAN in their shortest repeat, and scaled to each other method's lattice. Sizes are nominal. The ballistic conductance counts the open channels at 300 K, and isn't a resistivity. It hasn't been checked against measurements."}], "members": [{"member": "0.47 nm, of W3", "note": "It has moments in r²SCAN, unlike the bulk in these runs. r²SCAN tends to overestimate a metal's moments, so they may be too large or spurious. The methods differ by over half on the largest moment, which is part of their spread. In r²SCAN two starts ended in different states of the spins, and this is the lowest that we found.", "r²SCAN": 2.11, "PBEsol": 3.14, "RPBE": 3.05, "PBEsol+SOC": 3.02}, {"member": "0.61 nm, of W5", "r²SCAN": 1.73, "PBEsol": 1.65, "RPBE": 1.62, "PBEsol+SOC": 1.61}, {"member": "0.86 nm, of W10", "r²SCAN": 1.41, "PBEsol": 1.48, "RPBE": 1.41, "PBEsol+SOC": 1.43}, {"member": "0.94 nm, of W12", "r²SCAN": 1.14, "PBEsol": 1.19, "RPBE": 1.14, "PBEsol+SOC": 1.2}, {"member": "1.19 nm, of W19", "r²SCAN": 1.21, "PBEsol": 1.22, "RPBE": 1.18, "PBEsol+SOC": 1.1}, {"member": "1.65 nm, of W37", "r²SCAN": 0.999, "PBEsol": 1.07, "RPBE": 1.02}], "agreement": {"margin": 0.03, "all methods": {"on_each_member's_sign": {"agree": 6, "disagree": 0}, "on_each_pair's_order": {"agree": 14, "disagree": 1}}, "PBEsol against r²SCAN": {"on_each_member's_sign": {"agree": 6, "disagree": 0}, "on_each_pair's_order": {"agree": 14, "disagree": 0, "too_close_to_tell": 1}, "mean_difference": 0.192, "mean_absolute_difference_as_percent_of_the_mean_size": 15.2, "mean_absolute_difference_in_changes_between_members_as_percent_of_their_mean_size": 76.5}, "RPBE against r²SCAN": {"on_each_member's_sign": {"agree": 6, "disagree": 0}, "on_each_pair's_order": {"agree": 15, "disagree": 0}, "mean_difference": 0.137, "mean_absolute_difference_as_percent_of_the_mean_size": 12.8, "mean_absolute_difference_in_changes_between_members_as_percent_of_their_mean_size": 71.8}, "PBEsol+SOC against r²SCAN": {"on_each_member's_sign": {"agree": 5, "disagree": 0}, "on_each_pair's_order": {"agree": 9, "disagree": 1}, "mean_difference": 0.152, "mean_absolute_difference_as_percent_of_the_mean_size": 16.1, "mean_absolute_difference_in_changes_between_members_as_percent_of_their_mean_size": 90.7}}}, {"quantity": "the excess energy over the bulk and any surplus element, for the nominal surface, in J/m²", "methods_and_checks": [{"for": ["0.47 nm, of W3", "0.61 nm, of W5", "0.86 nm, of W10", "0.94 nm, of W12", "1.19 nm, of W19"], "about": "Plane-wave DFT in VASP, for perfect, free-standing cuts through the crystal, relaxed in r²SCAN in their shortest repeat, and scaled to each other method's lattice. PBEsol+SOC has spin–orbit coupling. Sizes are nominal. The ballistic conductance counts the open channels at 300 K, and isn't a resistivity. It hasn't been checked against measurements."}, {"for": ["1.65 nm, of W37"], "about": "Plane-wave DFT in VASP, for perfect, free-standing cuts through the crystal, relaxed in r²SCAN in their shortest repeat, and scaled to each other method's lattice. Sizes are nominal. The ballistic conductance counts the open channels at 300 K, and isn't a resistivity. It hasn't been checked against measurements."}], "members": [{"member": "0.47 nm, of W3", "note": "It has moments in r²SCAN, unlike the bulk in these runs. r²SCAN tends to overestimate a metal's moments, so they may be too large or spurious. The methods differ by over half on the largest moment, which is part of their spread. In r²SCAN two starts ended in different states of the spins, and this is the lowest that we found.", "r²SCAN": 3.76, "PBEsol": 3.85, "RPBE": 3.27}, {"member": "0.61 nm, of W5", "r²SCAN": 3.8, "PBEsol": 3.87, "RPBE": 3.29}, {"member": "0.86 nm, of W10", "r²SCAN": 3.86, "PBEsol": 3.93, "RPBE": 3.38}, {"member": "0.94 nm, of W12", "r²SCAN": 3.83, "PBEsol": 3.9, "RPBE": 3.35}, {"member": "1.19 nm, of W19", "r²SCAN": 3.77, "PBEsol": 3.83, "RPBE": 3.3}, {"member": "1.65 nm, of W37", "r²SCAN": 3.7, "PBEsol": 3.76, "RPBE": 3.25}], "agreement": {"margin": 0.03, "all methods": {"on_each_member's_sign": {"agree": 6, "disagree": 0}, "on_each_pair's_order": {"agree": 9, "disagree": 0, "too_close_to_tell": 6}}, "PBEsol against r²SCAN": {"on_each_member's_sign": {"agree": 6, "disagree": 0}, "on_each_pair's_order": {"agree": 10, "disagree": 0, "too_close_to_tell": 5}, "mean_difference": 0.07, "mean_absolute_difference_as_percent_of_the_mean_size": 1.8, "mean_absolute_difference_in_changes_between_members_as_percent_of_their_mean_size": 17.3}, "RPBE against r²SCAN": {"on_each_member's_sign": {"agree": 6, "disagree": 0}, "on_each_pair's_order": {"agree": 9, "disagree": 0, "too_close_to_tell": 6}, "mean_difference": -0.48, "mean_absolute_difference_as_percent_of_the_mean_size": 12.7, "mean_absolute_difference_in_changes_between_members_as_percent_of_their_mean_size": 34.6}}}]}